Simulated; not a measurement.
{"formula": "Fr2AgAlCl6", "space_group": "Fm-3m", "property": "band gap", "method": {"name": "HSE06, without phonons or spin–orbit coupling, but for the values that name the coupling", "program": "dft", "known_error": "In our tests on 80 compounds of Cu or Ag, HSE06 missed the measured gap by 0.35 eV on average, and was usually too narrow."}, "notes": ["The change that spin–orbit coupling makes to the gap is from HSE06 made self-consistent with it.", "The remaining notes are on the crystal's structure and ground state.", "Nearly all the compounds of Fr from which the hull is built are copies of like elements' compounds, so a missing competing phase is likelier than usual."], "values": {"band_gap_eV": 3.74, "gap_type": "direct", "valence_top_at": "Γ", "conduction_bottom_at": "Γ", "least_direct_gap_eV": 3.74, "band_gap_with_spin_orbit_eV": 3.72, "least_direct_gap_with_spin_orbit_eV": 3.72}, "structure": {"cell": {"a": 10.221}, "sites": [["Fr", "8c", 0.25, 0.25, 0.25], ["Ag", "4a", 0, 0, 0], ["Al", "4b", 0.5, 0.5, 0.5], ["Cl", "24e", 0.27, 0, 0]], "relaxed_in": "r²SCAN+rVV10", "starting_structure": "a guess, made by putting other elements into another crystal's structure, with its cell estimated from like compounds, by learned potentials and a fit to DFT's volumes"}, "ground_state": {"method": "r²SCAN+rVV10", "program": "dft", "energy_above_hull_meV_per_atom": 12, "band_gap_eV": 2.84, "band_gap_with_spin_orbit_eV": 2.82, "magnetic_order": "none"}, "run_times": {"this_property": ["HSE06 single point, 2 runs (10 atoms): 8 s (16 k-points) and 19 s (4×4×4 k-mesh) on 16 vCPUs (Intel Xeon).", "HSE06+SOC single point (10 atoms, 16 k-points): 68 s on 32 vCPUs (Intel Xeon).", "Together these used 43 vCPU-minutes."]}}